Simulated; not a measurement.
{"material": "amorphous Mg₆₄Si₃₆ oxynitride with 17% N", "family": "silicate, aluminate and oxynitride glasses", "design": {"Al": 0, "Mg": 64, "Sr": 0, "La": 0, "Y": 0, "Sc": 0, "Ta": 0, "Ti": 0, "nitrogen": 17}, "nominal_atomic_percent": {"Mg": 28.4, "Si": 15.97, "O": 46.17, "N": 9.46}, "method": "One small cell of this glass, which a learned potential quenched from the melt. r²SCAN in the DFT code relaxed the atoms without spin, in a cell whose volume the potential had set, and HSE06 was run on the result. A gap lies between a cell's highest filled and lowest empty levels at Γ, so tail and defect states count. The formation energy is from the elements' crystals and O₂ and N₂ molecules, with no correction. The quench is many orders of magnitude faster than any real melt's, and the glass has no hydrogen or pores, so a deposited film may be denser or lighter. This composition may crystallise, unmix or lose nitrogen when it is really melted.", "check_against_measurements": "None of these values has been checked against measurements.", "atoms_in_the_cell": {"Mg": 22, "N": 6, "O": 37, "Si": 12}, "shows_crystalline_order": false, "formation_energy_ev_per_atom": -2.639, "r2scan_gap_ev": 3.548, "hse06_gap_ev": 4.455, "relaxation": {"converged": true, "steps": 6, "energy_change_ev": -0.066, "largest_force_left_ev_per_angstrom": 0.05}, "structure_from_the_learned_potential": {"cubic_cell_side_angstrom": 9.683, "positions_angstrom": {"Mg": [[9.347, 7.654, 8.079], [3.207, 0.332, 7.731], [9.563, 3.328, 3.705], [8.32, 4.832, 9.24], [7.243, 0.96, 0.266], [6.566, 7.415, 4.759], [4.085, 2.006, 0.252], [7.962, 8.681, 2.82], [8.78, 2.671, 7.388], [2.342, 6.49, 6.192], [0.831, 7.31, 0.804], [2.524, 4.762, 1.405], [1.244, 1.819, 5.783], [4.054, 5.762, 8.795], [6.119, 8.191, 7.773], [1.112, 9.165, 4.177], [9.013, 5.119, 5.856], [4.619, 6.858, 2.765], [6.902, 6.878, 0.785], [4.245, 3.354, 4.031], [5.728, 1.713, 6.162], [7.089, 5.109, 3.316]], "N": [[4.96, 4.753, 2.772], [5.232, 3.805, 6.057], [3.383, 1.887, 2.438], [4.65, 8.968, 2.309], [2.836, 4.768, 7.301], [5.97, 2.403, 1.196]], "O": [[7.691, 0.745, 2.17], [7.567, 1.315, 6.512], [0.558, 6.111, 7.15], [4.596, 7.332, 4.804], [0.901, 1.365, 3.534], [6.824, 7.054, 2.781], [4.67, 7.075, 0.499], [1.489, 1.281, 7.798], [7.582, 4.359, 7.456], [7.56, 9.036, 4.65], [1.241, 3.54, 2.229], [1.437, 7.252, 4.716], [4.125, 2.162, 7.81], [5.55, 1.505, 3.835], [9.366, 5.449, 3.801], [3.331, 9.669, 4.49], [8.72, 6.694, 0.004], [6.393, 8.823, 0.001], [2.962, 8.256, 6.754], [1.926, 6.324, 2.328], [1.946, 5.899, 9.45], [1.392, 1.316, 0.797], [0.712, 8.845, 9.206], [0.092, 7.978, 2.698], [5.639, 6.224, 7.535], [0.304, 3.934, 8.624], [8.83, 1.388, 8.991], [9.674, 3.296, 5.694], [7.907, 8.393, 7.066], [7.624, 3.182, 3.31], [6.758, 4.919, 0.725], [0.152, 0.086, 5.764], [3.005, 2.658, 5.483], [3.973, 0.026, 9.446], [7.113, 5.658, 5.343], [5.156, 9.429, 6.453], [4.12, 4.122, 0.291]], "Si": [[4.201, 0.622, 3.161], [1.716, 1.984, 2.253], [0.762, 6.616, 3.411], [1.379, 5.032, 8.168], [8.244, 9.612, 5.997], [4.831, 8.712, 0.678], [0.657, 0.792, 9.113], [4.021, 8.619, 5.583], [6.291, 4.985, 6.633], [3.719, 3.399, 6.775], [5.465, 4.07, 1.294], [6.757, 1.973, 2.659]]}}, "structure_relaxed_by_dft": {"cubic_cell_side_angstrom": 9.683, "positions_angstrom": {"Mg": [[9.356, 7.645, 8.09], [3.163, 0.35, 7.756], [9.552, 3.334, 3.703], [8.325, 4.816, 9.268], [7.232, 0.948, 0.283], [6.552, 7.422, 4.743], [4.068, 2.007, 0.25], [7.967, 8.678, 2.821], [8.807, 2.676, 7.382], [2.334, 6.511, 6.209], [0.841, 7.312, 0.805], [2.537, 4.758, 1.423], [1.243, 1.823, 5.752], [4.049, 5.756, 8.805], [6.132, 8.197, 7.764], [1.106, 9.171, 4.155], [9.021, 5.123, 5.858], [4.616, 6.848, 2.758], [6.899, 6.864, 0.788], [4.231, 3.346, 4.021], [5.773, 1.699, 6.067], [7.04, 5.094, 3.346]], "N": [[4.952, 4.756, 2.769], [5.242, 3.795, 6.071], [3.37, 1.884, 2.425], [4.696, 8.963, 2.321], [2.842, 4.763, 7.306], [5.96, 2.402, 1.201]], "O": [[7.684, 0.745, 2.183], [7.607, 1.323, 6.469], [0.568, 6.11, 7.159], [4.587, 7.329, 4.799], [0.887, 1.367, 3.523], [6.834, 7.036, 2.779], [4.651, 7.068, 0.527], [1.448, 1.303, 7.789], [7.605, 4.367, 7.463], [7.586, 9.014, 4.653], [1.243, 3.539, 2.237], [1.465, 7.261, 4.706], [4.1, 2.158, 7.826], [5.543, 1.515, 3.837], [9.383, 5.457, 3.81], [3.334, 0.001, 4.489], [8.723, 6.689, 0.015], [6.377, 8.806, 0.004], [2.988, 8.279, 6.751], [1.924, 6.329, 2.326], [1.953, 5.9, 9.448], [1.367, 1.341, 0.78], [0.717, 8.855, 9.208], [0.105, 7.993, 2.701], [5.649, 6.221, 7.558], [0.303, 3.936, 8.64], [8.801, 1.372, 8.977], [9.678, 3.302, 5.684], [7.927, 8.412, 7.087], [7.611, 3.179, 3.326], [6.73, 4.919, 0.71], [0.18, 0.073, 5.766], [3.006, 2.661, 5.482], [3.947, 0.013, 9.46], [7.111, 5.672, 5.359], [5.19, 9.429, 6.413], [4.106, 4.108, 0.292]], "Si": [[4.198, 0.623, 3.142], [1.704, 1.98, 2.245], [0.762, 6.624, 3.41], [1.382, 5.025, 8.175], [8.274, 9.604, 5.993], [4.816, 8.701, 0.686], [0.634, 0.801, 9.107], [4.035, 8.632, 5.569], [6.302, 4.982, 6.649], [3.725, 3.391, 6.775], [5.447, 4.07, 1.293], [6.754, 1.976, 2.661]]}}, "run_times": ["a learned potential's quench at 7 K/ps in LAMMPS, 4 melts to a run, 4 runs (401 atoms): 4,801 to 5,600 s each on 4 vCPUs (AMD EPYC).", "a learned potential's quench of 6 small cells in LAMMPS (81 atoms): 286 s on 4 vCPUs (AMD EPYC).", "r²SCAN relaxation, 6 runs (77 to 81 atoms): 21 to 33 s each on 16 vCPUs (AMD EPYC).", "r²SCAN single point, 6 runs (77 to 81 atoms): 7 to 28 s each on 16 vCPUs (AMD EPYC, Intel Xeon).", "HSE06 single point, 6 runs (77 to 81 atoms): 14 to 37 s each on 16 vCPUs (AMD EPYC, Intel Xeon)."]}